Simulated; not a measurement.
{"material": "Pm-3n Mo₃Ga(110) on P3₁21 Te(10-10)", "family": "metals on semiconductors and insulators", "design": {"substrate": "Te", "film": "Mo3Ga", "fit": 1}, "method": "One abrupt interface between two stoichiometric slabs in vacuum, at 0 K, with the film strained to the substrate. Indices are on the axes of each space group's standard setting. Each crystal was relaxed beforehand in r²SCAN+rVV10 in VASP. The learned potential PET-MAD ranked its faces and endings, and with D3 chose the arrangement, and but for magnetic metals and some other magnets set the film's thinning and inner displacements and each slab's far face, which DFT holds as they are. r²SCAN+rVV10 in our DFT code (PAW, 480 eV, dipole correction) relaxed up to 6 Å on each side of the interface, and the same atoms of each slab alone, for up to three pairs of endings. The values are those of the pair with the highest work of separation less the cost of its two cuts, which is the potential's less what the bare slabs gain in DFT. Band edges are those of the unstrained bulk crystals in HSE06, plus any spin–orbit shift from r²SCAN in VASP, lined up by the atoms' potentials in each slab's middle, and followed to the interface along any field there.", "check_against_measurements": {"summary": "The barriers were compared with published measurements on 249 pairs, whatever face was measured and with a pair's two barriers related by its measured gap, and were 0.45 eV off for electrons and 0.53 for holes (root mean square), with the largest misses on wide gaps. Their differences between two substrates under one metal beat predicting none, though for electrons only narrowly without the gaps of over 5 eV, but those between two metals on one substrate didn't: they were 0.44 eV off against 0.38, though 70% of those measured at 0.2 eV or more had the right sign. The works were compared with those of 62 pairs, mostly from liquid drops on ceramics or glass and then raised by 28% (the median by which the solid metals' calculated surface energies exceed their liquids' measured surface tensions), and were 0.76 J/m² too high on average, most of all on nitrides, SiC and diamond, and their differences were worse than predicting none (1.04 against 0.54 J/m²). The dipole is unchecked. Where two metals' barriers were calculated to differ by 0.65 eV or more, the measured difference was typically a third of that, so a ranking of metals is the calculation's, and may not hold in real contacts. The 25 electron barriers that were calculated at 0.6 eV or less, with 1.5 eV or more for holes, were 0.5 eV too low on average. About a fifth of the library was added after this comparison: most of its magnets, ordered alloys and semimetals, every crystal of over 24 atoms, and those with Pr, Nd or a noble gas. Eleven electron barriers with those metals, seven of them Cr's, were then 0.77 eV off, or 0.43 without Cr on BN, which was 2.2 eV too low. Three more were stopped unfinished.", "properties": {"electron barrier": {"bar": "missed, with an error in a change of substrate of 0.63 eV, against a bar of 0.40 and 1.31 for predicting no change", "least_change_taken_as_resolved": "0.65 eV"}, "hole barrier": {"bar": "missed, with an error in a change of substrate of 0.80 eV, against a bar of 0.40 and 1.71 for predicting no change", "least_change_taken_as_resolved": "0.8 eV"}}, "failed": {"a barrier's change between two metals on one substrate": "an error of 0.44 eV, against a bar of 0.40 and 0.38 for predicting no change", "work of separation": "an error in a change of 1.04 J/m², against a bar of 0.45 and 0.54 for predicting no change"}}, "known_limit": "Against measurements of liquid metals on crystals with a gap, this method's works of separation did worse than predicting no change. They are those of ideal, clean faces, and can be many times the measured ones, above all on diamond, SiC and nitrides.", "warnings": ["Nothing tests how far the two crystals would react in time, or whether this interface could be grown. Other faces, endings or oxygen contents can give very different values."], "caution": "Some of these results are doubtful; see the notes after them.", "substrate": {"formula": "Te", "space_group": "P3_121", "lattice_lengths_A": [4.467, 4.467, 5.95], "face": "(10-10)", "cells_in_the_ending": 1, "outer_planes_before_relaxing": "Te, Te at 1.0 Å, Te at 2.1 Å", "hse06_gap_eV": 0.41, "r2scan_rvv10_gap_without_spin_orbit_coupling_eV": 0.34, "spin_orbit_coupling_included": true, "bare_ionisation_energy_eV": 4.7, "bare_electron_affinity_eV": 4.29}, "film": {"formula": "Mo3Ga", "space_group": "Pm-3n", "lattice_lengths_A": [4.935, 4.935, 4.935], "face": "(110)", "cells_in_the_ending": 1, "outer_planes_before_relaxing": "Mo₂, Mo₂ at 0.9 Å, Mo₂ at 1.7 Å, Ga₂ at 2.6 Å", "on_the_relaxed_bare_face": "each element's outermost atom lies at a depth of 0.0 Å for Mo and 2.5 Å for Ga", "note": "The lattice lengths are the unstrained crystal's, and the bare levels the strained film's.", "bare_work_function_eV": 3.92}, "fit": "3 cells of Mo₃Ga(110) on 4 of Te(10-10), with [1-11] along [1-210], in 106.3 Å² and 168 atoms; the film is strained by +4.5% and −1.6% in the plane and −1.1% along its normal", "values": {"electron_barrier_eV": 0.46, "hole_barrier_eV": -0.05, "work_of_separation_J_per_m2": 3.57, "shortest_distance_across_A": 2.73, "interface_dipole_eV": -0.83}, "standard_errors": {"electron_barrier_eV": 0.2, "hole_barrier_eV": 0.2, "interface_dipole_eV": 0.2}, "definitions": {"electron_barrier_eV": "The substrate's conduction edge less the Fermi level.", "hole_barrier_eV": "The Fermi level less the substrate's valence edge.", "work_of_separation_J_per_m2": "The energy to part the interface into two relaxed slabs, with the film still strained.", "shortest_distance_across_A": "The shortest distance between an atom of the substrate and one of the film.", "interface_dipole_eV": "How far joining raises the film's levels against the substrate's, from where a common vacuum level puts them.", "standard_errors": "Rough allowances for tied endings, a field in a slab, charge in r²SCAN's bands or a semimetal's gap on the k-mesh. They aren't statistical, and leave out the method's own error."}, "search": ["the learned potential PET-MAD, with D3's dispersion, relaxed 64 placings of 3 pairs of endings, and has a work of separation of 3.53 J/m² for this one", "Te ends, before relaxing and in one cell of its face, in Te, Te at 1.0 Å, Te at 2.1 Å", "Mo₃Ga ends, before relaxing and in one cell of its face, in Mo₂, Mo₂ at 0.9 Å, Mo₂ at 1.7 Å, Ga₂ at 2.6 Å"], "other_endings": ["in the same DFT with Mo₃Ga ending in Ga, Mo₂ at 0.9 Å, Mo₂ at 1.7 Å, Mo₂ at 2.6 Å (the cut goes through a plane of Ga₂, and leaves it partly filled, with Ga), which ranks 1.28 J/m² behind: electron barrier 0.21 eV, hole barrier 0.20 eV, dipole +0.21 eV and work of separation 2.29 J/m², with a bare work function of 4.71 eV for Mo₃Ga and Ga–Te nearest across (its joined cell's furthest atom, of Te, moved 3.16 Å; less sure, for a rearranged joined cell and the start of a reaction or of mixing)"], "bonding": "shortest distance across 2.73 Å (Mo–Te, the film's atom first); contacts within 1.17 times their covalent radii and 0.7 Å of both atoms' shortest: Mo–Te 38.6 per nm² at 2.73–3.24 Å", "structure": {"cell_A": [[8.933, 0.0, 0.0], [0.0, 11.901, 0.0], [0.0, 0.0, 50.4]], "symbols": "Te Te Te Te Te Te Te Te Te Te Te Te Te Te Te Te Te Te Te Te Te Te Te Te Te Te Te Te Te Te Te Te Te Te Te Te Te Te Te Te Te Te Te Te Te Te Te Te Te Te Te Te Te Te Te Te Te Te Te Te Te Te Te Te Te Te Te Te Te Te Te Te Ga Ga Mo Mo Mo Mo Mo Mo Ga Ga Mo Mo Mo Mo Mo Mo Ga Ga Mo Mo Mo Mo Mo Mo Ga Ga Mo Mo Mo Mo Mo Mo Ga Ga Mo Mo Mo Mo Mo Mo Ga Ga Mo Mo Mo Mo Mo Mo Ga Ga Mo Mo Mo Mo Mo Mo Ga Ga Mo Mo Mo Mo Mo Mo Ga Ga Mo Mo Mo Mo Mo Mo Ga Ga Mo Mo Mo Mo Mo Mo Ga Ga Mo Mo Mo Mo Mo Mo Ga Ga Mo Mo Mo Mo Mo Mo", "substrate_atoms": 72, "positions_from_the_learned_potential_A": [[2.75, 11.79, 7.25], [1.07, 1.9, 8.17], [2.82, 3.88, 9.28], [0.57, 11.89, 11.17], [3.28, 1.98, 12.19], [0.59, 3.97, 13.21], [2.83, 0.0, 15.03], [1.05, 1.98, 16.06], [2.83, 3.97, 17.08], [0.59, 0.0, 18.9], [3.28, 1.98, 19.92], [0.59, 3.97, 20.95], [2.83, 0.0, 22.77], [1.05, 1.98, 23.79], [2.74, 4.03, 24.85], [0.18, 1.12, 26.5], [4.74, 2.76, 27.38], [2.12, 4.35, 29.34], [2.75, 5.84, 7.25], [1.07, 7.85, 8.17], [2.82, 9.83, 9.28], [0.57, 5.94, 11.17], [3.28, 7.93, 12.19], [0.59, 9.92, 13.21], [2.83, 5.95, 15.03], [1.05, 7.93, 16.06], [2.83, 9.92, 17.08], [0.59, 5.95, 18.9], [3.28, 7.93, 19.92], [0.59, 9.92, 20.95], [2.83, 5.95, 22.77], [1.05, 7.93, 23.79], [2.72, 9.99, 24.84], [7.26, 6.88, 27.32], [1.03, 7.92, 29.29], [0.29, 10.35, 27.79], [7.22, 11.79, 7.25], [5.54, 1.9, 8.17], [7.28, 3.88, 9.28], [5.04, 11.89, 11.17], [7.75, 1.98, 12.19], [5.06, 3.97, 13.21], [7.29, 0.0, 15.03], [5.52, 1.98, 16.06], [7.29, 3.97, 17.08], [5.06, 0.0, 18.9], [7.75, 1.98, 19.92], [5.06, 3.97, 20.95], [7.29, 0.0, 22.77], [5.52, 1.98, 23.79], [7.18, 4.0, 24.84], [4.87, 0.01, 26.68], [7.85, 0.75, 29.39], [6.88, 4.24, 29.44], [7.22, 5.84, 7.25], [5.54, 7.85, 8.17], [7.28, 9.83, 9.28], [5.04, 5.94, 11.17], [7.75, 7.93, 12.19], [5.06, 9.92, 13.21], [7.29, 5.95, 15.03], [5.52, 7.93, 16.06], [7.29, 9.92, 17.08], [5.06, 5.95, 18.9], [7.75, 7.93, 19.92], [5.06, 9.92, 20.95], [7.29, 5.95, 22.77], [5.52, 7.93, 23.79], [7.23, 9.92, 24.78], [4.61, 5.97, 27.37], [5.15, 8.58, 29.4], [3.6, 0.27, 29.39], [8.13, 0.43, 43.15], [3.73, 0.37, 43.14], [6.03, 10.79, 42.36], [2.86, 9.84, 42.36], [1.46, 0.4, 41.51], [2.95, 2.38, 41.46], [4.5, 11.75, 40.66], [4.38, 8.87, 40.67], [2.2, 10.32, 39.8], [0.73, 2.38, 39.8], [2.95, 0.91, 38.96], [8.92, 11.79, 38.96], [4.44, 10.31, 38.1], [5.93, 0.39, 38.09], [1.46, 1.87, 37.23], [1.46, 10.81, 37.22], [8.16, 0.39, 36.37], [3.7, 0.39, 36.37], [5.92, 10.81, 35.5], [2.97, 9.8, 35.51], [1.46, 0.39, 34.68], [2.95, 2.38, 34.65], [4.46, 11.79, 33.81], [4.45, 8.84, 33.78], [2.17, 10.33, 32.95], [0.72, 2.35, 33.0], [2.88, 0.93, 32.1], [8.9, 11.76, 31.97], [4.41, 10.35, 31.37], [5.86, 0.44, 31.35], [1.33, 1.88, 30.45], [1.51, 10.61, 30.32], [2.18, 4.4, 43.15], [6.71, 4.33, 43.14], [0.07, 2.86, 42.36], [5.84, 1.9, 42.36], [4.44, 4.36, 41.51], [5.93, 6.35, 41.46], [7.48, 3.82, 40.66], [7.35, 0.94, 40.67], [5.18, 2.38, 39.8], [3.7, 6.34, 39.8], [5.92, 4.87, 38.96], [2.96, 3.85, 38.96], [7.42, 2.38, 38.1], [8.91, 4.36, 38.09], [4.44, 5.84, 37.23], [4.44, 2.88, 37.22], [2.21, 4.36, 36.37], [6.67, 4.36, 36.37], [8.88, 2.89, 35.53], [5.94, 1.87, 35.52], [4.44, 4.37, 34.68], [5.94, 6.35, 34.63], [7.41, 3.89, 33.81], [7.39, 0.88, 33.8], [5.13, 2.44, 32.96], [3.76, 6.32, 32.94], [5.9, 4.92, 32.0], [2.98, 3.83, 32.03], [7.38, 2.42, 31.46], [0.02, 4.34, 31.34], [4.31, 5.98, 30.25], [4.56, 2.74, 30.28], [5.16, 8.36, 43.15], [0.76, 8.3, 43.14], [3.05, 6.83, 42.36], [8.81, 5.87, 42.36], [7.42, 8.33, 41.51], [8.91, 10.31, 41.46], [1.53, 7.79, 40.66], [1.4, 4.91, 40.67], [8.16, 6.35, 39.8], [6.68, 10.31, 39.8], [8.9, 8.84, 38.96], [5.94, 7.82, 38.96], [1.46, 6.34, 38.1], [2.95, 8.33, 38.09], [7.42, 9.81, 37.23], [7.42, 6.85, 37.22], [5.18, 8.33, 36.37], [0.72, 8.33, 36.37], [2.94, 6.85, 35.51], [8.92, 5.84, 35.51], [7.42, 8.33, 34.65], [8.9, 10.31, 34.61], [1.48, 7.82, 33.78], [1.47, 4.86, 33.8], [8.14, 6.37, 32.91], [6.7, 10.28, 32.9], [8.91, 8.84, 31.95], [5.98, 7.81, 31.98], [1.53, 6.27, 31.39], [2.98, 8.32, 31.34], [7.48, 10.03, 30.26], [7.59, 6.8, 30.24]], "relaxed_positions_A": [[2.75, 11.79, 7.25], [1.07, 1.9, 8.17], [2.82, 3.88, 9.28], [0.57, 11.89, 11.17], [3.28, 1.98, 12.19], [0.59, 3.97, 13.21], [2.83, 0.0, 15.03], [1.05, 1.98, 16.06], [2.83, 3.97, 17.08], [0.59, 0.0, 18.9], [3.28, 1.98, 19.92], [0.59, 3.97, 20.95], [2.83, 0.0, 22.77], [1.05, 1.98, 23.79], [2.72, 4.02, 24.8], [1.17, 1.86, 27.5], [4.88, 2.64, 27.44], [2.09, 4.47, 29.41], [2.75, 5.84, 7.25], [1.07, 7.85, 8.17], [2.82, 9.83, 9.28], [0.57, 5.94, 11.17], [3.28, 7.93, 12.19], [0.59, 9.92, 13.21], [2.83, 5.95, 15.03], [1.05, 7.93, 16.06], [2.83, 9.92, 17.08], [0.59, 5.95, 18.9], [3.28, 7.93, 19.92], [0.59, 9.92, 20.95], [2.83, 5.95, 22.77], [1.05, 7.93, 23.79], [2.87, 9.88, 24.71], [7.2, 6.95, 27.36], [0.77, 8.24, 29.35], [1.13, 10.99, 27.52], [7.22, 11.79, 7.25], [5.54, 1.9, 8.17], [7.28, 3.88, 9.28], [5.04, 11.89, 11.17], [7.75, 1.98, 12.19], [5.06, 3.97, 13.21], [7.29, 0.0, 15.03], [5.52, 1.98, 16.06], [7.29, 3.97, 17.08], [5.06, 0.0, 18.9], [7.75, 1.98, 19.92], [5.06, 3.97, 20.95], [7.29, 0.0, 22.77], [5.52, 1.98, 23.79], [7.19, 4.01, 24.8], [4.98, -0.12, 26.81], [7.75, 0.49, 29.48], [6.82, 4.27, 29.48], [7.22, 5.84, 7.25], [5.54, 7.85, 8.17], [7.28, 9.83, 9.28], [5.04, 5.94, 11.17], [7.75, 7.93, 12.19], [5.06, 9.92, 13.21], [7.29, 5.95, 15.03], [5.52, 7.93, 16.06], [7.29, 9.92, 17.08], [5.06, 5.95, 18.9], [7.75, 7.93, 19.92], [5.06, 9.92, 20.95], [7.29, 5.95, 22.77], [5.52, 7.93, 23.79], [7.23, 9.93, 24.83], [4.58, 6.01, 27.38], [4.97, 8.62, 29.44], [3.71, 0.31, 29.55], [8.06, 0.46, 43.21], [3.66, 0.4, 43.21], [5.95, 10.82, 42.42], [2.78, 9.87, 42.42], [1.39, 0.43, 41.58], [2.88, 2.41, 41.53], [4.43, 11.78, 40.73], [4.3, 8.9, 40.73], [2.13, 10.35, 39.87], [0.65, 2.41, 39.87], [2.87, 0.94, 39.03], [8.84, 11.82, 39.03], [4.37, 10.34, 38.17], [5.85, 0.42, 38.15], [1.39, 1.9, 37.29], [1.39, 10.84, 37.29], [8.09, 0.42, 36.43], [3.62, 0.42, 36.44], [5.84, 10.85, 35.58], [2.89, 9.83, 35.56], [1.38, 0.42, 34.74], [2.87, 2.42, 34.7], [4.36, 11.83, 33.88], [4.36, 8.85, 33.86], [2.08, 10.38, 33.01], [0.66, 2.39, 33.02], [2.82, 0.98, 32.14], [8.87, 11.82, 32.05], [4.33, 10.35, 31.47], [5.81, 0.44, 31.45], [1.21, 1.93, 30.34], [1.49, 10.77, 30.34], [2.1, 4.43, 43.21], [6.64, 4.36, 43.21], [-0.0, 2.89, 42.42], [5.76, 1.93, 42.42], [4.36, 4.39, 41.58], [5.86, 6.38, 41.53], [7.41, 3.85, 40.73], [7.28, 0.97, 40.73], [5.11, 2.41, 39.87], [3.63, 6.37, 39.87], [5.85, 4.9, 39.03], [2.89, 3.88, 39.03], [7.34, 2.41, 38.17], [8.83, 4.39, 38.15], [4.36, 5.87, 37.29], [4.37, 2.91, 37.29], [2.13, 4.39, 36.43], [6.6, 4.39, 36.44], [8.81, 2.92, 35.57], [5.87, 1.9, 35.57], [4.36, 4.4, 34.72], [5.86, 6.37, 34.68], [7.35, 3.91, 33.86], [7.34, 0.91, 33.87], [5.06, 2.46, 33.02], [3.66, 6.34, 32.97], [5.83, 4.91, 32.05], [2.9, 3.87, 32.03], [7.34, 2.41, 31.44], [-0.06, 4.38, 31.37], [4.32, 6.0, 30.29], [4.59, 2.77, 30.33], [5.08, 8.39, 43.21], [0.68, 8.33, 43.21], [2.97, 6.86, 42.42], [8.74, 5.9, 42.42], [7.34, 8.36, 41.58], [8.83, 10.34, 41.53], [1.45, 7.82, 40.73], [1.32, 4.94, 40.73], [8.08, 6.38, 39.87], [6.61, 10.34, 39.87], [8.83, 8.87, 39.03], [5.86, 7.85, 39.03], [1.39, 6.37, 38.17], [2.88, 8.36, 38.15], [7.34, 9.84, 37.29], [7.35, 6.88, 37.29], [5.11, 8.36, 36.43], [0.64, 8.36, 36.44], [2.86, 6.87, 35.55], [8.85, 5.87, 35.55], [7.34, 8.35, 34.72], [8.83, 10.34, 34.69], [1.4, 7.85, 33.85], [1.4, 4.89, 33.84], [8.05, 6.4, 32.97], [6.63, 10.31, 33.02], [8.83, 8.87, 32.06], [5.87, 7.84, 32.04], [1.41, 6.37, 31.37], [2.86, 8.36, 31.36], [7.25, 9.86, 30.49], [7.45, 6.87, 30.3]], "largest_force_eV_per_A": 0.054}, "notes_on_the_results": {"warnings": ["The Fermi level has reached r²SCAN's own valence band, whose carriers hold it back, so the barriers are less sure. The edges are read just behind the relaxed atoms.", "A negative barrier's size isn't reliable, since the edges were corrected after the charge had settled, and the k-mesh misses the band's extremum. It means that there is little or no barrier, and that the other is about the gap.", "The joined cell has rearranged, moving an atom of Te in Te by 3.4 Å, and another search could end elsewhere."]}, "run_times": ["structure search with the learned potential PET-MAD and D3 (168 atoms): 687 s on 16 vCPUs (AMD EPYC).", "r²SCAN+rVV10 potentials and edges of a bulk crystal in our DFT code (3 atoms): 4 s on 16 vCPUs (AMD EPYC).", "HSE06 band edges of a bulk crystal in our DFT code (3 atoms): 7 s on 16 vCPUs (AMD EPYC).", "r²SCAN+rVV10 relaxation of a slab in our DFT code, 5 runs (72 to 168 atoms): 159 to 1,974 s each on 16 vCPUs (Intel Xeon).", "r²SCAN+rVV10 single point of a slab in our DFT code, 2 runs (168 atoms): 463 to 755 s each on 60 vCPUs (AMD EPYC, Intel Xeon).", "r²SCAN+rVV10 single point of a slab in our DFT code, 3 runs (72 to 96 atoms): 110 to 330 s each on 16 vCPUs (Intel Xeon)."]}